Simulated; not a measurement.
{"formula": "La11Au4Al9", "space_group": "Cmmm", "property": "plasma frequency and Fermi velocity", "method": {"name": "r²SCAN", "program": "The DFT code and BoltzTraP2 26.3.1", "known_error": "In our tests on 28 metals, its plasma frequencies missed the measured ones by 13% in the median and were mostly too high, most of all in the magnets Fe and FeSn, at 1.7 and 2.6 times the measured."}, "notes": ["BoltzTraP2 interpolated the bands from 1027 irreducible k-points. The sums over the Fermi surface are at 300 K, without spin–orbit coupling. The plasma frequency is Drude's, unscreened. All electrons are taken to have one mean free path λ, which isn't calculated. Correlations that make electrons heavier are left out."], "structure": {"cell": {"a": 14.685, "b": 22.237, "c": 3.909}, "sites": [["La", "2a", 0, 0, 0], ["La", "4g", 0.3026, 0, 0], ["La", "4i", 0, 0.1629, 0], ["La", "4i", 0, 0.3702, 0], ["La", "8p", 0.2306, 0.1794, 0], ["Au", "8q", 0.1581, 0.3974, 0.5], ["Al", "2c", 0.5, 0, 0.5], ["Al", "8q", 0.0978, 0.269, 0.5], ["Al", "8q", 0.1484, 0.0704, 0.5]], "relaxed_in": "r²SCAN", "starting_structure": "a guess, made by putting other elements into a known structure and scaling its cell"}, "values": {"plasma_frequency_eV": 2.35, "rms_fermi_velocity_1e5_m_per_s": 3.18, "resistivity_times_mean_free_path_1e-16_ohm_m2": 30.3, "lowest_plasma_frequency_eV": 1.62, "highest_plasma_frequency_eV": 3.32, "resistivity_times_mean_free_path_along_best_axis_1e-16_ohm_m2": 16.1, "resistivity_times_mean_free_path_along_worst_axis_1e-16_ohm_m2": 60.4}, "ground_state": {"method": "r²SCAN", "program": "dft", "energy_above_hull_meV_per_atom": 69, "magnetic_order": "none"}, "notes_on_the_results": {"notes": ["The plasma frequency is 3.32 eV along c, 1.72 along a and 1.62 along b, with a root mean square of 2.35. On their own k-mesh, these sums have 0.56 states per eV and atom at the Fermi level.", "The resistivity times λ is 16.1 × 10⁻¹⁶ Ω m² along c, 49.6 along a and 60.4 along b, with a harmonic mean of 30.3."]}, "run_times": {"this_property": ["r²SCAN single point with band energies, 10 runs (24 atoms, 90 k-points): from 19 s (bands at 33 k-points) to 2.9 min (bands at 320 k-points) on 16 vCPUs, summing to 13 min.", "BoltzTraP2, band interpolation and Boltzmann transport, 5 runs (24 atoms, 16 bands): from 3 s (172 irreducible k-points) to 13 s (1,027 irreducible k-points) on 4 vCPUs (Intel Xeon), summing to 32 s.", "Together these used 3.6 vCPU-hours."]}}